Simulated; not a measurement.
{"formula": "Sr4AlGe3", "space_group": "Pmm2", "property": "Bader charges", "method": {"name": "r²SCAN, with Bader's analysis of the density", "program": "our DFT code", "known_error": "In our tests on over 100 crystals, our DFT code's and VASP's mean charges of an element differed by 0.01 e in the median, and by about 0.3 e at most, in perchlorates, where our DFT code's match a calculation with all the electrons."}, "notes": ["Sites are numbered by element in the order of the structure's list, and are given only where an element's atoms differ by 0.05 e or more.", "A Bader charge is not an oxidation state: in a salt it's usually smaller, and in an alloy it also counts how the atoms share the space.", "Our own script averages the atoms' charges, and gives any maximum of the density on a bond between two like atoms of a non-metal or metalloid to those atoms.", "Electrons between the atoms, as in an electride, count as an atom's unless the density has a maximum there."], "values": {"mean_charges_e": {"Sr": 1.31, "Al": -0.4, "Ge": -1.61}, "charges_of_unlike_sites_e": {"Ge1": -1.3, "Ge2": -2.25, "Ge3": -1.28}, "mean_basin_volumes_Å3": {"Sr": 22.1, "Al": 33.6, "Ge": 38.9}}, "structure": {"cell": {"a": 4.252, "b": 4.834, "c": 11.62}, "sites": [["Sr", "1a", 0, 0, 0], ["Sr", "1b", 0, 0.5, 0.4882], ["Sr", "1c", 0.5, 0, 0.2676], ["Sr", "1d", 0.5, 0.5, 0.7725], ["Al", "1a", 0, 0, 0.6904], ["Ge", "1b", 0, 0.5, 0.2013], ["Ge", "1c", 0.5, 0, 0.5595], ["Ge", "1d", 0.5, 0.5, 0.065]], "relaxed_in": "r²SCAN", "starting_structure": "a guess, made by putting other elements into a structure that a learned potential had relaxed, and scaling its cell"}, "ground_state": {"method": "r²SCAN", "program": "our DFT code", "energy_above_hull_meV_per_atom": 25, "magnetic_order": "none"}, "run_times": {"this_property": ["Our DFT code, r²SCAN single point with Bader charges (8 atoms, 378 k-points): 27 s on 4 vCPUs (AMD EPYC)."]}}